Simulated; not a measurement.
{"formula": "Rb5PaO5", "space_group": "C2/c", "property": "orbital make-up of the electronic states", "method": {"name": "r²SCAN, with Löwdin's projections of the states", "program": "our DFT code", "known_error": "In our tests on 61 crystals, our DFT code and VASP agreed within 0.05 eV on a centre and 1 point on a share nine times in ten, but another choice of orbitals often changes a share by 10 to 60% of itself, and typically moves a centre by 0.1 eV, or by 0.3 for an early metal's d and 0.7 for a metal's p."}, "notes": ["Our DFT code projects the states on free atoms' orbitals, made orthogonal by Löwdin's method, and our own script averages over energy, so counts and shares are approximate.", "A shell's centre is the mean energy of the middle 80% of its filled states, over all its element's atoms, and its marks are the means around their 10% and 90% points. Its count includes its share of the bonds, so a formally empty shell has one too.", "What a shell has below the lowest energy that is counted, as in the 2s bands of N, O and F, is left out, so its count can be short.", "Energies are from the valence-band top, and states are counted down to −12 eV, or −17 for Rb 4p. A shell may have gaps between its marks, so its centre is a mean and needn't be a level. Weight in a distant band can pull a mark far out, and the centre too.", "In reality the 5f states of Pa are much changed by spin–orbit coupling and by correlation, which are left out, so their figures are only a rough guide.", "The shares of the highest filled and the lowest empty state are means over any states that are degenerate with them. Those within 0.3 eV can differ, since a flatter band nearby can outweigh that state.", "The d shell of Pa is wide enough to take in part of the neighbours' states, so its weight in the filled states can be too high.", "These states are calculated without spin–orbit coupling, which would split Rb 4p.", "The remaining notes are on the crystal's structure and ground state.", "Few compounds of Pa have been made, so a missing competing phase is likelier than usual.", "Where empty 5f levels set the gap, that in r²SCAN can be far narrower than a hybrid functional's, and we haven't tested it against measurement.", "With spin–orbit coupling a gap in r²SCAN is usually too narrow, so it needn't be nearer the real one than the gap without."], "caution": "Some of these results are doubtful; see the notes after them.", "structure": {"cell": {"a": 7.581, "b": 11.611, "c": 12.045, "beta": 106.8}, "sites": [["Rb", "4e", 0, 0.0792, 0.25], ["Rb", "8f", 0.129, 0.1277, 0.5519], ["Rb", "8f", 0.1498, 0.3815, 0.0825], ["Pa", "4e", 0, 0.6517, 0.25], ["O", "4e", 0, 0.8354, 0.25], ["O", "8f", 0.1422, 0.3598, 0.621], ["O", "8f", 0.2499, 0.105, 0.1183]], "relaxed_in": "r²SCAN", "starting_structure": "a guess, made by putting other elements into another crystal's structure, and relaxing or resizing it with learned potentials"}, "values": {"filled_shells": {"Rb 4p": {"electrons_per_atom": 5.9, "centre_eV": -10.6, "lower_mark_eV": -11.1, "upper_mark_eV": -10.0}, "Pa 6d": {"electrons_per_atom": 1.9, "centre_eV": -2.17, "lower_mark_eV": -3.6, "upper_mark_eV": -1.9}, "Pa 5f": {"electrons_per_atom": 1.5, "centre_eV": -1.25, "lower_mark_eV": -1.9, "upper_mark_eV": -0.4}, "O 2p": {"electrons_per_atom": 5.0, "centre_eV": -1.35, "lower_mark_eV": -2.3, "upper_mark_eV": -0.3}}, "shares_within_0.3_eV_of_the_valence_band_top_percent": {"O 2p": 84, "Pa 5f": 4, "the rest": 11}, "shares_within_0.3_eV_of_the_conduction_band_bottom_percent": {"Pa 5f": 15, "Pa 6d": 7, "O 2p": 4, "the rest": 74}, "shares_of_the_highest_filled_state_percent": {"O 2p": 85, "Pa 5f": 5, "the rest": 10}, "shares_of_the_lowest_empty_state_percent": {"Pa 5f": 11, "Pa 6d": 6, "O 2p": 3, "the rest": 80}}, "ground_state": {"method": "r²SCAN", "program": "our DFT code", "energy_above_hull_meV_per_atom": 0, "magnetic_order": "none"}, "notes_on_the_results": {"notes": ["The highest energy at which Rb 4p holds most of the states is −9.82 eV, and the next band begins 7.25 eV above that.", "The rest of the states lies in shells that aren't named, such as most elements' outer s, or in no orbital, as between the atoms. At the conduction-band bottom it is so large that the named shells are a poor description. Most metals' empty p shells aren't projected on, so their neighbours' counts and shares take in part of that weight."]}, "run_times": {"this_property": ["Our DFT code, r²SCAN single point with density of states (22 atoms, 48 k-points, 405-point k-mesh for the density of states): 97 s on 16 vCPUs (Intel Xeon)."]}}